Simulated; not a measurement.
{"material": "P6₃/mmc Ta₃AlC₂(0001) on I-42m Cu₂ZnGeSe₄(101)", "family": "metals on semiconductors and insulators", "design": {"substrate": "Cu2ZnGeSe4", "film": "Ta3AlC2", "fit": 1}, "method": "One abrupt interface between two stoichiometric slabs in vacuum, at 0 K, with the film strained to the substrate. Indices are on the axes of each space group's standard setting. Each crystal was relaxed beforehand in r²SCAN+rVV10 in VASP. The learned potential PET-MAD ranked its faces and endings, and with D3 chose the arrangement, and but for magnetic metals and some other magnets set the film's thinning and inner displacements and each slab's far face, which DFT holds as they are. r²SCAN+rVV10 in our DFT code (PAW, 480 eV, dipole correction) relaxed up to 6 Å on each side of the interface, and the same atoms of each slab alone, for up to three pairs of endings. The values are those of the pair with the highest work of separation less the cost of its two cuts, which is the potential's less what the bare slabs gain in DFT. Band edges are those of the unstrained bulk crystals in HSE06, plus any spin–orbit shift from r²SCAN in VASP, lined up by the atoms' potentials in each slab's middle, and followed to the interface along any field there.", "check_against_measurements": {"summary": "The barriers were compared with published measurements on 249 pairs, whatever face was measured and with a pair's two barriers related by its measured gap, and were 0.45 eV off for electrons and 0.53 for holes (root mean square), with the largest misses on wide gaps. Their differences between two substrates under one metal beat predicting none, though for electrons only narrowly without the gaps of over 5 eV, but those between two metals on one substrate didn't: they were 0.44 eV off against 0.38, though 70% of those measured at 0.2 eV or more had the right sign. The works were compared with those of 62 pairs, mostly from liquid drops on ceramics or glass and then raised by 28% (the median by which the solid metals' calculated surface energies exceed their liquids' measured surface tensions), and were 0.76 J/m² too high on average, most of all on nitrides, SiC and diamond, and their differences were worse than predicting none (1.04 against 0.54 J/m²). The dipole is unchecked. Where two metals' barriers were calculated to differ by 0.65 eV or more, the measured difference was typically a third of that, so a ranking of metals is the calculation's, and may not hold in real contacts. The 25 electron barriers that were calculated at 0.6 eV or less, with 1.5 eV or more for holes, were 0.5 eV too low on average. About a fifth of the library was added after this comparison: most of its magnets, ordered alloys and semimetals, every crystal of over 24 atoms, and those with Pr, Nd or a noble gas. Eleven electron barriers with those metals, seven of them Cr's, were then 0.77 eV off, or 0.43 without Cr on BN, which was 2.2 eV too low. Three more were stopped unfinished.", "properties": {"electron barrier": {"bar": "missed, with an error in a change of substrate of 0.63 eV, against a bar of 0.40 and 1.31 for predicting no change", "least_change_taken_as_resolved": "0.65 eV"}, "hole barrier": {"bar": "missed, with an error in a change of substrate of 0.80 eV, against a bar of 0.40 and 1.71 for predicting no change", "least_change_taken_as_resolved": "0.8 eV"}}, "failed": {"a barrier's change between two metals on one substrate": "an error of 0.44 eV, against a bar of 0.40 and 0.38 for predicting no change", "work of separation": "an error in a change of 1.04 J/m², against a bar of 0.45 and 0.54 for predicting no change"}}, "known_limit": "Against measurements of liquid metals on crystals with a gap, this method's works of separation did worse than predicting no change. They are those of ideal, clean faces, and can be many times the measured ones, above all on diamond, SiC and nitrides. Our DFT code often warns that a k-mesh, which is shifted off Γ, lacks the crystal's symmetry. For 107 bulk crystals with that warning, the HSE06 gaps were within 0.1 eV of VASP's. Its effect on the slabs is untested.", "warnings": ["Nothing tests how far the two crystals would react in time, or whether this interface could be grown. Other faces, endings or oxygen contents can give very different values."], "caution": "Some of these results are doubtful; see the notes after them.", "substrate": {"formula": "Cu2ZnGeSe4", "space_group": "I-42m", "lattice_lengths_A": [5.562, 5.562, 11.136], "face": "(101)", "cells_in_the_ending": 1, "outer_planes_before_relaxing": "Se, Ge at 0.6 Å, Se at 1.2 Å, Cu at 1.8 Å", "on_the_relaxed_bare_face": "each element's outermost atom lies at a depth of 0.0 Å for Se, 1.1 Å for Ge, 1.7 Å for Cu and 3.0 Å for Zn", "hse06_gap_eV": 0.8, "r2scan_rvv10_gap_without_spin_orbit_coupling_eV": 0.11, "spin_orbit_coupling_included": true, "bare_ionisation_energy_eV": 5.71, "bare_electron_affinity_eV": 4.92}, "film": {"formula": "Ta3AlC2", "space_group": "P6_3/mmc", "lattice_lengths_A": [3.081, 3.081, 19.154], "face": "(0001)", "cells_in_the_ending": 1, "outer_planes_before_relaxing": "Ta, C at 1.3 Å, Ta at 2.6 Å", "on_the_relaxed_bare_face": "each element's outermost atom lies at a depth of 0.0 Å for Ta, 1.1 Å for C and 7.1 Å for Al", "note": "The lattice lengths are the unstrained crystal's, and the bare levels the strained film's.", "bare_work_function_eV": 5.03}, "fit": "8 cells of Ta₃AlC₂(0001) on 2 of Cu₂ZnGeSe₄(101), with [1-100] along [010], in 69.2 Å² and 176 atoms; the film is strained by +4.2% and +1.0% in the plane and −2.4% along its normal", "values": {"electron_barrier_eV": -0.2, "hole_barrier_eV": 1.0, "work_of_separation_J_per_m2": 3.15, "shortest_distance_across_A": 2.55, "interface_dipole_eV": 0.32}, "standard_errors": {"electron_barrier_eV": 0.2, "hole_barrier_eV": 0.2, "interface_dipole_eV": 0.2}, "definitions": {"electron_barrier_eV": "The substrate's conduction edge less the Fermi level.", "hole_barrier_eV": "The Fermi level less the substrate's valence edge.", "work_of_separation_J_per_m2": "The energy to part the interface into two relaxed slabs, with the film still strained.", "shortest_distance_across_A": "The shortest distance between an atom of the substrate and one of the film.", "interface_dipole_eV": "How far joining raises the film's levels against the substrate's, from where a common vacuum level puts them.", "standard_errors": "Rough allowances for tied endings, a field in a slab, charge in r²SCAN's bands or a semimetal's gap on the k-mesh. They aren't statistical, and leave out the method's own error."}, "search": ["the learned potential PET-MAD, with D3's dispersion, relaxed 64 placings of 4 pairs of endings, and has a work of separation of 3.61 J/m² for this one", "Cu₂ZnGeSe₄ ends, before relaxing and in one cell of its face, in Se, Ge at 0.6 Å, Se at 1.2 Å, Cu at 1.8 Å", "Ta₃AlC₂ ends, before relaxing and in one cell of its face, in Ta, C at 1.3 Å, Ta at 2.6 Å"], "other_endings": ["in the same DFT with Cu₂ZnGeSe₄ ending in Cu, Se at 0.6 Å, Zn at 1.2 Å, Se at 1.9 Å, which ranks 0.12 J/m² behind: electron barrier 0.38 eV, hole barrier 0.41 eV, dipole −0.29 eV and work of separation 3.03 J/m², with a bare ionisation energy of 5.73 eV for Cu₂ZnGeSe₄ and Ta–Cu nearest across (its joined cell's furthest atom, of Zn, moved 1.94 Å; less sure, for charge in r²SCAN's own bands, a rearranged joined cell and the start of a reaction or of mixing)"], "bonding": "shortest distance across 2.55 Å (Ta–Se, the film's atom first); contacts within 1.17 times their covalent radii and 0.7 Å of both atoms' shortest: Ta–Se 17.3 per nm² at 2.55–2.82 Å, Ta–Ge 8.7 per nm² at 2.59–2.93 Å, Ta–Cu 8.7 per nm² at 2.66–3.27 Å", "structure": {"cell_A": [[5.562, 0.0, 0.0], [0.0, 12.448, 0.0], [0.0, 0.0, 56.0]], "symbols": "Cu Se Zn Se Cu Se Ge Se Cu Se Zn Se Cu Se Ge Se Cu Se Zn Se Cu Se Ge Se Cu Se Zn Se Cu Se Ge Se Cu Se Zn Se Cu Se Ge Se Cu Se Zn Se Cu Se Ge Se Cu Se Zn Se Cu Se Ge Se Cu Se Zn Se Cu Se Ge Se Cu Se Zn Se Cu Se Ge Se Cu Se Zn Se Cu Se Ge Se Al Ta C Ta C Ta Al Ta C Ta C Ta Al Ta C Ta C Ta Al Ta C Ta C Ta Al Ta C Ta C Ta Al Ta C Ta C Ta Al Ta C Ta C Ta Al Ta C Ta C Ta Al Ta C Ta C Ta Al Ta C Ta C Ta Al Ta C Ta C Ta Al Ta C Ta C Ta Al Ta C Ta C Ta Al Ta C Ta C Ta Al Ta C Ta C Ta Al Ta C Ta C Ta", "substrate_atoms": 80, "positions_from_the_learned_potential_A": [[2.96, 3.06, 7.94], [4.38, 4.56, 7.12], [0.43, 12.15, 8.59], [1.29, 1.98, 9.0], [5.2, 3.89, 9.27], [1.26, 5.6, 10.07], [2.79, 1.33, 10.75], [4.14, 3.21, 11.32], [2.71, 5.06, 11.89], [1.42, 0.59, 12.58], [5.56, 2.51, 13.2], [1.42, 4.43, 13.83], [2.78, 0.02, 14.45], [4.14, 1.85, 15.11], [2.78, 3.75, 15.69], [4.14, 5.65, 16.27], [5.56, 1.26, 16.94], [1.42, 3.07, 17.55], [5.56, 4.99, 18.18], [4.2, 0.69, 18.8], [2.78, 2.5, 19.42], [4.14, 4.34, 20.09], [5.56, 0.01, 20.67], [1.36, 1.91, 21.24], [5.56, 3.74, 21.91], [1.42, 5.56, 22.53], [2.78, 1.25, 23.15], [4.2, 3.18, 23.78], [2.78, 4.99, 24.4], [1.36, 0.6, 25.07], [5.56, 2.5, 25.64], [1.21, 4.47, 26.13], [2.9, 0.18, 26.88], [4.32, 1.95, 27.67], [3.08, 3.96, 27.45], [3.82, 5.92, 28.51], [4.91, 2.54, 30.17], [1.77, 1.82, 30.52], [3.84, 4.63, 30.5], [4.54, 0.05, 30.54], [0.18, 9.28, 7.94], [1.6, 10.78, 7.12], [3.21, 5.93, 8.59], [4.07, 8.21, 9.0], [2.42, 10.12, 9.27], [4.04, 11.83, 10.07], [0.01, 7.55, 10.75], [1.36, 9.44, 11.32], [5.49, 11.28, 11.89], [4.2, 6.81, 12.58], [2.78, 8.73, 13.2], [4.2, 10.65, 13.83], [5.56, 6.24, 14.45], [1.36, 8.08, 15.11], [5.56, 9.97, 15.69], [1.36, 11.87, 16.27], [2.78, 7.48, 16.94], [4.2, 9.3, 17.55], [2.78, 11.22, 18.18], [1.42, 6.91, 18.8], [5.56, 8.73, 19.42], [1.36, 10.56, 20.09], [2.78, 6.24, 20.67], [4.14, 8.13, 21.24], [2.78, 9.97, 21.91], [4.2, 11.78, 22.53], [5.56, 7.48, 23.15], [1.42, 9.4, 23.78], [5.56, 11.21, 24.4], [4.14, 6.82, 25.07], [2.78, 8.72, 25.64], [4.08, 10.64, 26.17], [5.55, 6.34, 26.96], [1.49, 8.05, 27.63], [0.02, 9.9, 27.85], [1.29, 11.82, 28.41], [2.26, 8.29, 30.06], [4.7, 9.15, 30.43], [1.83, 10.78, 30.41], [0.99, 6.16, 30.52], [3.77, 1.54, 48.88], [0.04, 1.54, 46.73], [4.66, 3.1, 45.53], [3.73, 1.54, 44.24], [0.01, 1.54, 42.96], [4.64, 3.1, 41.75], [3.7, 1.54, 39.57], [4.63, 3.1, 37.38], [0.02, 1.55, 36.21], [3.72, 1.54, 34.93], [4.69, 3.08, 33.64], [0.05, 1.49, 32.49], [3.77, 4.65, 48.88], [0.04, 4.66, 46.73], [4.66, 6.21, 45.53], [3.73, 4.66, 44.24], [0.01, 4.66, 42.96], [4.64, 6.21, 41.75], [3.7, 4.66, 39.57], [4.63, 6.21, 37.38], [0.02, 4.66, 36.21], [3.76, 4.67, 34.93], [4.71, 6.23, 33.59], [0.03, 4.68, 32.46], [0.99, 3.1, 48.88], [2.82, 3.1, 46.73], [1.88, 4.65, 45.53], [0.95, 3.1, 44.24], [2.79, 3.1, 42.96], [1.86, 4.66, 41.75], [0.91, 3.1, 39.57], [1.85, 4.66, 37.38], [2.8, 3.11, 36.21], [0.95, 3.11, 34.92], [1.92, 4.64, 33.61], [2.89, 3.1, 32.44], [3.77, 7.77, 48.88], [0.04, 7.77, 46.73], [4.66, 9.32, 45.53], [3.73, 7.77, 44.24], [0.01, 7.77, 42.96], [4.64, 9.32, 41.75], [3.7, 7.77, 39.57], [4.63, 9.33, 37.38], [0.02, 7.77, 36.2], [3.73, 7.76, 34.88], [4.66, 9.33, 33.64], [0.12, 7.79, 32.4], [0.99, 6.21, 48.88], [2.82, 6.21, 46.73], [1.88, 7.77, 45.53], [0.95, 6.21, 44.24], [2.79, 6.21, 42.96], [1.86, 7.77, 41.75], [0.91, 6.21, 39.57], [1.85, 7.77, 37.38], [2.81, 6.22, 36.21], [0.98, 6.22, 34.94], [1.9, 7.79, 33.6], [2.8, 6.17, 32.43], [3.77, 10.88, 48.88], [0.04, 10.88, 46.73], [4.66, 12.43, 45.53], [3.73, 10.88, 44.24], [0.01, 10.88, 42.96], [4.64, 12.44, 41.75], [3.7, 10.88, 39.57], [4.63, 12.44, 37.38], [0.01, 10.87, 36.2], [3.72, 10.88, 34.92], [4.63, 12.42, 33.65], [5.55, 10.89, 32.36], [0.99, 9.32, 48.88], [2.82, 9.32, 46.73], [1.88, 10.88, 45.53], [0.95, 9.32, 44.24], [2.79, 9.32, 42.96], [1.86, 10.88, 41.75], [0.91, 9.32, 39.57], [1.85, 10.88, 37.38], [2.8, 9.32, 36.2], [0.96, 9.33, 34.9], [1.86, 10.88, 33.62], [2.84, 9.38, 32.39], [0.99, 12.43, 48.88], [2.82, 12.44, 46.73], [1.88, 1.54, 45.53], [0.95, 12.43, 44.24], [2.79, 12.43, 42.96], [1.86, 1.54, 41.75], [0.91, 12.44, 39.57], [1.85, 1.55, 37.38], [2.79, 12.43, 36.21], [0.95, 12.42, 34.94], [1.88, 1.55, 33.67], [2.74, 12.45, 32.37]], "relaxed_positions_A": [[2.96, 3.06, 7.94], [4.38, 4.56, 7.12], [0.43, 12.15, 8.59], [1.29, 1.98, 9.0], [5.2, 3.89, 9.27], [1.26, 5.6, 10.07], [2.79, 1.33, 10.75], [4.14, 3.21, 11.32], [2.71, 5.06, 11.89], [1.42, 0.59, 12.58], [5.56, 2.51, 13.2], [1.42, 4.43, 13.83], [2.78, 0.02, 14.45], [4.14, 1.85, 15.11], [2.78, 3.75, 15.69], [4.14, 5.65, 16.27], [5.56, 1.26, 16.94], [1.42, 3.07, 17.55], [5.56, 4.99, 18.18], [4.2, 0.69, 18.8], [2.78, 2.5, 19.42], [4.14, 4.34, 20.09], [5.56, 0.01, 20.67], [1.36, 1.91, 21.24], [5.56, 3.74, 21.91], [1.42, 5.56, 22.53], [2.78, 1.25, 23.15], [4.2, 3.18, 23.78], [2.78, 4.99, 24.4], [1.36, 0.6, 25.07], [5.56, 2.5, 25.64], [1.23, 4.47, 26.13], [2.88, 0.15, 26.9], [4.33, 1.91, 27.67], [3.04, 3.88, 27.52], [3.84, 5.86, 28.49], [4.87, 2.68, 30.22], [1.74, 2.01, 30.6], [3.89, 4.83, 30.61], [4.47, 0.18, 30.65], [0.18, 9.28, 7.94], [1.6, 10.78, 7.12], [3.21, 5.93, 8.59], [4.07, 8.21, 9.0], [2.42, 10.12, 9.27], [4.04, 11.83, 10.07], [0.01, 7.55, 10.75], [1.36, 9.44, 11.32], [5.49, 11.28, 11.89], [4.2, 6.81, 12.58], [2.78, 8.73, 13.2], [4.2, 10.65, 13.83], [5.56, 6.24, 14.45], [1.36, 8.08, 15.11], [5.56, 9.97, 15.69], [1.36, 11.87, 16.27], [2.78, 7.48, 16.94], [4.2, 9.3, 17.55], [2.78, 11.22, 18.18], [1.42, 6.91, 18.8], [5.56, 8.73, 19.42], [1.36, 10.56, 20.09], [2.78, 6.24, 20.67], [4.14, 8.13, 21.24], [2.78, 9.97, 21.91], [4.2, 11.78, 22.53], [5.56, 7.48, 23.15], [1.42, 9.4, 23.78], [5.56, 11.21, 24.4], [4.14, 6.82, 25.07], [2.78, 8.72, 25.64], [4.08, 10.65, 26.17], [5.59, 6.36, 26.96], [1.51, 8.08, 27.64], [0.11, 9.99, 27.83], [1.26, 11.95, 28.49], [2.21, 8.37, 30.18], [4.78, 9.33, 30.54], [1.72, 10.73, 30.45], [1.04, 6.27, 30.59], [3.77, 1.68, 49.07], [0.05, 1.68, 46.92], [4.67, 3.24, 45.72], [3.74, 1.68, 44.43], [0.02, 1.68, 43.15], [4.64, 3.24, 41.94], [3.7, 1.68, 39.76], [4.64, 3.24, 37.57], [0.02, 1.69, 36.35], [3.73, 1.69, 35.04], [4.68, 3.23, 33.79], [0.02, 1.65, 32.56], [3.77, 4.79, 49.07], [0.05, 4.79, 46.92], [4.67, 6.35, 45.72], [3.74, 4.79, 44.43], [0.02, 4.79, 43.15], [4.64, 6.35, 41.94], [3.7, 4.79, 39.76], [4.64, 6.35, 37.57], [0.02, 4.8, 36.36], [3.75, 4.79, 35.09], [4.71, 6.37, 33.73], [0.02, 4.82, 32.58], [0.99, 3.24, 49.07], [2.83, 3.24, 46.92], [1.89, 4.79, 45.72], [0.96, 3.24, 44.43], [2.8, 3.24, 43.15], [1.86, 4.79, 41.94], [0.92, 3.24, 39.76], [1.86, 4.8, 37.57], [2.8, 3.24, 36.35], [0.96, 3.24, 35.04], [1.9, 4.79, 33.76], [2.87, 3.26, 32.57], [3.77, 7.9, 49.07], [0.05, 7.91, 46.92], [4.67, 9.46, 45.72], [3.74, 7.91, 44.43], [0.02, 7.91, 43.15], [4.64, 9.46, 41.94], [3.7, 7.91, 39.76], [4.64, 9.46, 37.57], [0.02, 7.91, 36.35], [3.75, 7.91, 35.0], [4.65, 9.46, 33.74], [0.17, 7.9, 32.49], [0.99, 6.35, 49.07], [2.83, 6.35, 46.92], [1.89, 7.91, 45.72], [0.96, 6.35, 44.43], [2.8, 6.35, 43.15], [1.86, 7.91, 41.94], [0.92, 6.35, 39.76], [1.86, 7.91, 37.57], [2.81, 6.36, 36.35], [0.98, 6.35, 35.09], [1.92, 7.92, 33.76], [2.79, 6.29, 32.55], [3.77, 11.02, 49.07], [0.05, 11.02, 46.92], [4.67, 12.57, 45.72], [3.74, 11.02, 44.43], [0.02, 11.02, 43.15], [4.64, 12.57, 41.94], [3.7, 11.02, 39.76], [4.64, 12.58, 37.57], [0.01, 11.01, 36.35], [3.73, 11.03, 35.07], [4.64, 12.58, 33.78], [5.54, 11.03, 32.5], [0.99, 9.46, 49.07], [2.83, 9.46, 46.92], [1.89, 11.02, 45.72], [0.96, 9.46, 44.43], [2.8, 9.46, 43.15], [1.86, 11.02, 41.94], [0.92, 9.46, 39.76], [1.86, 11.02, 37.57], [2.8, 9.45, 36.35], [0.96, 9.46, 35.04], [1.87, 11.02, 33.76], [2.82, 9.52, 32.51], [0.99, 12.57, 49.07], [2.83, 12.57, 46.92], [1.89, 1.68, 45.72], [0.96, 12.57, 44.43], [2.8, 12.57, 43.15], [1.86, 1.68, 41.94], [0.92, 12.57, 39.76], [1.86, 1.68, 37.57], [2.8, 12.58, 36.35], [0.95, 12.57, 35.1], [1.86, 1.68, 33.79], [2.7, 12.6, 32.48]], "largest_force_eV_per_A": 0.074}, "notes_on_the_results": {"warnings": ["The Fermi level has reached r²SCAN's own conduction band, whose carriers hold it back, so the barriers are less sure. The edges are read just behind the relaxed atoms.", "A negative barrier's size isn't reliable, since the edges were corrected after the charge had settled, and the k-mesh misses the band's extremum. It means that there is little or no barrier, and that the other is about the gap.", "The joined cell has rearranged, moving an atom of Cu in Cu₂ZnGeSe₄ by 1.8 Å, and another search could end elsewhere.", "The crystals have begun to react or mix, and the values include that. These atoms have lost at least half of their shortest bonds to their own crystal, and are bonded to the other: 1 Se of Cu₂ZnGeSe₄ (from Zn to Ta) and 1 Se of Cu₂ZnGeSe₄ (from Ge to Ta)."]}, "run_times": ["structure search with the learned potential PET-MAD and D3 (176 atoms): 528 s on 16 vCPUs (AMD EPYC).", "r²SCAN+rVV10 potentials and edges of a bulk crystal in our DFT code (8 atoms): 9 s on 16 vCPUs (Intel Xeon).", "HSE06 band edges of a bulk crystal in our DFT code (8 atoms): 12 s on 16 vCPUs (AMD EPYC).", "r²SCAN+rVV10 relaxation of a slab in our DFT code, 5 runs (80 to 176 atoms): 142 to 1,753 s each on 16 vCPUs (AMD EPYC, Intel Xeon).", "r²SCAN+rVV10 single point of a slab in our DFT code, 2 runs (176 atoms): 434 to 581 s each on 60 vCPUs (AMD EPYC).", "r²SCAN+rVV10 single point of a slab in our DFT code, 3 runs (80 to 96 atoms): 126 to 180 s each on 16 vCPUs (AMD EPYC, Intel Xeon)."]}